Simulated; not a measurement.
{"property": "nucleation of a metal on a surface: a small cluster, flat against heaped", "metal": "Bi", "atoms": 6, "substrate": "bare MgO(100)", "series": ["Bi clusters on bare MgO(100), by the number of atoms", "Clusters of 6 atoms on bare MgO(100), by the metal", "Clusters of 6 Bi atoms, by the substrate"], "slab": "The slab was cut from the bulk crystal, with 3 planes, of which the lowest is held. Its back is bare and relaxed. Its cell has 96 atoms.", "method": "Plane-wave PAW DFT, with a dipole correction, a 2×2 k-mesh shifted off Γ and 0.03 eV of Gaussian smearing, from which the energies are extrapolated to none. r²SCAN+rVV10 (cutoff 570 eV) chose the structures. PBEsol (510 eV) and rev-vdW-DF2 (510 eV) relaxed those again wherever they give a value, with no wider search. All are on r²SCAN+rVV10's lattice. HSE06+D3(BJ) (510 eV) gives single points on r²SCAN+rVV10's structures. In the DFT code each final energy had a search for lower electronic states with collinear spins, which doesn't try every magnetic order. There is no spin–orbit, zero-point or thermal term, and no vibrations were calculated. The free atom is in each method's lowest state, which needn't be the real atom's.", "search": "The learned potentials PET-MAD-S v1.6.0 and PET-OMat-S v1.0.0 (with D3) and a third one relaxed 510 random, grown and altered starts, and any that split or came within 4.3 Å of its periodic image was dropped. r²SCAN+rVV10 at 450 eV on a 1×1 k-mesh shifted off Γ began to relax 22 of their low structures, and went on with 8, of which 4 had the full settings. A potential also chose some of the relaxations' steps, but every structure here ends on DFT's own forces (at most 0.06 eV/Å, or 0.08 in the other relaxed methods).", "definitions": "A cluster is heaped if an atom sits on top of others, or stands over 1.2 Å above one and clearly further from the slab, so an upright one counts. Any other is called flat, and can be tilted, puckered or even three-dimensional. Either may be a saddle. One under which a bond of the slab has parted counts apart, as reacted. Reactions, alloying and defects weren't searched for. But for their difference, the energies are of the lower of flat and heaped, and a positive binding is a gain.", "known_errors": "This method missed our own marks against measurements. In r²SCAN+rVV10, dimers' binding on metals had a median error of 47% (0.09 eV; always guessing the measured median gives 34%), too strong in 6 of 14, with the right sign in 10 of 11 changes over 0.1 eV. Lone atoms' binding, nearly all on metals, had a median error of 26% (0.53 eV; always guessing the measured median gives 15%), too strong in 21 of 26, with the right sign in 48 of 62 changes over 0.1 eV. Whether the flat cluster of six is the lower gave the observed wetting in 50 of 59 pairs, and wrongly said 'wets' in 9 and 'does not wet' in 0, while guessing that metals alone are wetted gets 50. No nitride, silica or passivated face was among these. A search of twice the effort from another seed, on 25 random pairs of this sort, ended over 0.1 eV lower for 8 of 129 structures and as much higher for 1 (by at most 1.2 eV, or 11% of that one's binding against free atoms). It found 6 forms that the first hadn't, and missed 3. With a denser mesh (and a metal one layer thicker) or a wider sheet, the binding per atom of 12 clusters of four against free atoms moved by at most 0.09 eV (2%). Heaped less flat moved by at most 0.11 eV (10% of its mean size), but for one case whose new search missed the lowest heap, by 2.0 eV.", "note": "Its flat form's atoms differ in height by 0.8 Å, so that form isn't a level layer.", "energies_eV": {"heaped less flat, for the whole cluster (positive if flat is lower)": {"r²SCAN+rVV10": -1.56, "PBEsol": -1.68, "rev-vdW-DF2": -1.55, "HSE06+D3(BJ)": -1.46}, "binding per atom, against lone adatoms": {"r²SCAN+rVV10": 1.71, "PBEsol": 1.93, "rev-vdW-DF2": 1.84, "HSE06+D3(BJ)": 1.7}, "binding of the last atom, against a lone adatom": {"r²SCAN+rVV10": 2.12, "PBEsol": 2.47, "rev-vdW-DF2": 2.31}, "binding per atom, against free atoms": {"r²SCAN+rVV10": 2.12, "PBEsol": 2.47, "rev-vdW-DF2": 2.36, "HSE06+D3(BJ)": 2.39}, "binding against two clusters, of 4 and 2 atoms": {"r²SCAN+rVV10": 1.15, "PBEsol": 1.23, "rev-vdW-DF2": 1.08, "HSE06+D3(BJ)": 1.22}, "binding against two clusters, of 3 and 3 atoms": {"r²SCAN+rVV10": 1.74, "PBEsol": 2.09, "rev-vdW-DF2": 1.92}}, "agreement_on_the_sign": {"heaped less flat, for the whole cluster (positive if flat is lower)": "all 4 methods agree", "binding per atom, against lone adatoms": "all 4 methods agree"}, "structures_in_r²SCAN+rVV10": {"surface_cell_ang": [[11.87, 0.0], [0.0, 11.87]], "flat": {"shape": "planar", "raised_atoms": 0, "distances_between_neighbours_ang": [2.88, 2.88, 2.95, 2.96, 2.97, 2.97, 3.41], "each_atom's_nearest_in_the_slab_ang": ["O 2.48", "Mg 3.42", "O 2.47", "O 3.57", "Mg 3.54", "Mg 3.44"], "heights_over_the_clean_slab's_highest_atom_but_H_ang": [2.61, 3.41, 2.6, 3.39, 3.37, 3.43], "largest_move_of_a_slab_atom_but_H_ang": 0.14, "bader_charge_e": -0.23, "atoms'_Hirshfeld_moments_muB": [0.1, 0.4, -0.1, 0.5, -0.4, -0.4], "moment_of_the_cell_muB": 0.0, "highest_filled_and_lowest_empty_level_on_the_mesh_from_the_vacuum_eV": [-4.44, -3.34], "binding_within_the_cluster_lifted_off_and_frozen_eV": 8.93, "binding_of_that_frozen_cluster_to_the_slab_eV": 2.22, "distance_to_its_periodic_image_ang": 5.7, "atoms_from_its_middle_ang": ["Bi 3.99 2.10 -0.53", "Bi -4.05 -2.09 0.28", "Bi -1.99 -3.92 -0.54", "Bi -1.23 -1.18 0.26", "Bi 1.31 1.10 0.23", "Bi 1.97 3.99 0.29"], "nearest_slab_atoms_ang": ["O -2.10 -3.76 -3.00", "O 3.83 2.18 -3.00", "Mg -0.58 -5.27 -3.19", "Mg 5.34 0.66 -3.19", "Mg 5.34 3.70 -3.18", "Mg -3.63 -5.27 -3.18"]}, "heaped": {"shape": "three-dimensional", "raised_atoms": 2, "distances_between_neighbours_ang": [3.0, 3.01, 3.03, 3.03, 3.04, 3.04, 3.04, 3.07, 3.07], "each_atom's_nearest_in_the_slab_ang": ["O 3.28", "O 3.21", "O 3.20", "O 3.28", "Mg 6.03", "Mg 5.92"], "heights_over_the_clean_slab's_highest_atom_but_H_ang": [3.25, 3.17, 3.17, 3.26, 5.89, 5.81], "largest_move_of_a_slab_atom_but_H_ang": 0.02, "bader_charge_e": -0.06, "atoms'_Hirshfeld_moments_muB": [0.0, 0.0, 0.0, 0.0, 0.0, 0.0], "moment_of_the_cell_muB": 0.0, "highest_filled_and_lowest_empty_level_on_the_mesh_from_the_vacuum_eV": [-4.76, -3.37], "binding_within_the_cluster_lifted_off_and_frozen_eV": 11.55, "binding_of_that_frozen_cluster_to_the_slab_eV": 1.16, "distance_to_its_periodic_image_ang": 8.8, "atoms_from_its_middle_ang": ["Bi 1.58 -1.50 -0.84", "Bi -1.50 1.50 -0.92", "Bi -1.50 -1.51 -0.92", "Bi 1.57 1.51 -0.84", "Bi 1.45 0.00 1.80", "Bi -1.59 -0.01 1.72"], "nearest_slab_atoms_ang": ["O -1.16 -1.48 -4.11", "O -1.16 1.50 -4.11", "O 1.80 -1.48 -4.11", "O 1.80 1.50 -4.11"]}}, "states_in_HSE06+D3(BJ)": {"flat": {"moment_of_the_cell_muB": 0.0, "highest_filled_and_lowest_empty_level_on_the_mesh_from_the_vacuum_eV": [-4.56, -3.21]}, "heaped": {"moment_of_the_cell_muB": 0.0, "highest_filled_and_lowest_empty_level_on_the_mesh_from_the_vacuum_eV": [-4.94, -3.16]}, "clean slab": {"band_edges_from_the_vacuum_on_a_2x2_mesh_through_Gamma_eV": [-6.11, -1.22]}, "D3's_part_of_heaped_less_flat_which_can_jump_with_coordination_eV": 0.56}, "lone_adatom": {"binding_against_the_free_atom_eV": {"r²SCAN+rVV10": 0.41, "PBEsol": 0.54, "rev-vdW-DF2": 0.53, "HSE06+D3(BJ)": 0.69}, "in_r²SCAN+rVV10": {"each_atom's_nearest_in_the_slab_ang": ["O 2.29"], "heights_over_the_clean_slab's_highest_atom_but_H_ang": [2.38], "largest_move_of_a_slab_atom_but_H_ang": 0.1, "bader_charge_e": -0.18, "atoms'_Hirshfeld_moments_muB": [0.8], "moment_of_the_cell_muB": 1.0, "highest_filled_and_lowest_empty_level_on_the_mesh_from_the_vacuum_eV": [-3.82, -3.15]}}, "free_atom's_unpaired_electrons": {"r²SCAN+rVV10": 3.0, "PBEsol": 3.0, "rev-vdW-DF2": 3.0, "HSE06+D3(BJ)": 3.0}, "clean_slab_in_r²SCAN+rVV10": {"band_edges_from_the_vacuum_on_a_2x2_mesh_through_Gamma_eV": [-5.46, -1.36]}, "other_runs": "Those of the lone adatom, the clean slab and the other references are in this pair's record of two atoms, and each smaller cluster's in its own.", "run_times": ["relaxations with a learned potential, and not DFT, 5 runs (102 atoms): 1 to 26 s each on one shared H100.", "search for a cluster's structures on the learned potential PET-MAD-S v1.6.0 (102 atoms): 319 s on 8 vCPUs (Intel Xeon).", "search for a cluster's structures on the learned potential PET-OMat-S v1.0.0 (102 atoms): 369 s on 8 vCPUs (Intel Xeon).", "r²SCAN+rVV10 points of a first look at a cluster, in the DFT code, 10 runs (102 atoms): 110 to 502 s each on 8 vCPUs (AMD EPYC, AMD EPYC 9755, Intel Xeon).", "r²SCAN+rVV10 points of a first look at a cluster (first steps chosen on PET-MAD-S v1.6.0, corrected to them), in the DFT code, 6 runs (102 atoms): 144 to 340 s each on 8 vCPUs (AMD EPYC 9755, Intel Xeon).", "r²SCAN+rVV10 points of a first look at a cluster (first steps chosen on PET-OMat-S v1.0.0, corrected to them), in the DFT code, 6 runs (102 atoms): 137 to 195 s each on 8 vCPUs (AMD EPYC, AMD EPYC 9755, Intel Xeon).", "r²SCAN+rVV10 points that relax a cluster, in the DFT code, 4 runs (102 atoms): 37 to 647 s each on 8 vCPUs (AMD EPYC, Intel Xeon).", "r²SCAN+rVV10 points that relax a cluster (first steps chosen on PET-OMat-S v1.0.0, corrected to them), in the DFT code, 3 runs (102 atoms): 81 to 489 s each on 8 vCPUs (Intel Xeon).", "r²SCAN+rVV10 points that relax a cluster (first steps chosen on PET-MAD-S v1.6.0, corrected to them), in the DFT code (102 atoms): 115 s on 8 vCPUs (Intel Xeon).", "r²SCAN+rVV10 points that relax a cluster, with the search for lower states, in the DFT code, 2 runs (102 atoms): 280 to 665 s each on 16 vCPUs (AMD EPYC).", "r²SCAN+rVV10 points that relax a cluster, with the search for lower states (first steps chosen on PET-OMat-S v1.0.0, corrected to them), in the DFT code, 2 runs (102 atoms): 367 to 987 s each on 16 vCPUs (AMD EPYC, Intel Xeon).", "PBEsol points that relax a cluster, with the search for lower states, in the DFT code (102 atoms): 1,321 s on 16 vCPUs (Intel Xeon).", "rev-vdW-DF2 points that relax a cluster, with the search for lower states, in the DFT code (102 atoms): 372 s on 16 vCPUs (Intel Xeon).", "HSE06+D3(BJ) single point of a cluster on its slab, with the search for lower states, in the DFT code, 2 runs (102 atoms): 46 to 85 s each on one H100.", "r²SCAN+rVV10 single points of a cluster lifted off its slab, with the search for lower states, in the DFT code, 2 runs (6 atoms): 231 to 573 s each on 8 vCPUs (AMD EPYC 9755, Intel Xeon).", "PBEsol points that relax a cluster, with the search for lower states (first steps chosen on PET-OMat-S v1.0.0, corrected to them), in the DFT code (102 atoms): 135 s on 16 vCPUs (AMD EPYC).", "rev-vdW-DF2 points that relax a cluster, with the search for lower states (first steps chosen on PET-OMat-S v1.0.0, corrected to them), in the DFT code (102 atoms): 135 s on 16 vCPUs (AMD EPYC)."]}